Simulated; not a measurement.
{"material": "Ia-3 Sc₂O₃(110) on Ia-3 In₂O₃(110)", "family": "junctions of semiconductors and insulators", "design": {"substrate": "In2O3", "film": "Sc2O3", "fit": 1}, "method": "One abrupt interface between two stoichiometric slabs in vacuum, at 0 K, with the film strained to the substrate. Indices are on the axes of each space group's standard setting. Each crystal was relaxed beforehand in r²SCAN+rVV10 in VASP. The learned potential PET-MAD ranked its faces and endings, and with D3 chose the arrangement, and but for magnetic metals and some other magnets set the film's thinning and inner displacements and each slab's far face, which DFT holds as they are. r²SCAN+rVV10 in our DFT code (PAW, 480 eV, dipole correction) relaxed up to 6 Å on each side of the interface, and the same atoms of each slab alone, for up to three pairs of endings. The values are those of the pair with the highest work of separation less the cost of its two cuts, which is the potential's less what the bare slabs gain in DFT. Band edges are those of the unstrained bulk crystals in HSE06, plus any spin–orbit shift from r²SCAN in VASP, lined up by the atoms' potentials in each slab's middle, and followed to the interface along any field there.", "check_against_measurements": {"summary": "The valence offsets were compared with published measurements on 103 pairs, whatever face was measured, and the conduction offsets on 40, many of them derived from measured gaps. They were 0.91 and 0.93 eV off (root mean square). Half of the valence offsets were within 0.38 eV, but 19 missed by over 1 eV, and the worst by 3.9 eV. Sorted afterwards, those with a face that is said to be made neutral by a partly filled plane, or with a warning of a field, did no better than predicting no change, and those with a gap of over 6 eV were about 1.2 eV off. The work and the dipole are unchecked. About a fifth of the library was added after this comparison: most of its magnets, ordered alloys and semimetals, every crystal of over 24 atoms, and those with Pr, Nd or a noble gas.", "properties": {"valence offset": {"bar": "missed, with a mean error in a change of 0.92 eV, against a bar of 0.35 and 1.76 for predicting no change", "least_change_taken_as_resolved": "0.95 eV"}, "conduction offset": {"bar": "missed, with a mean error in a change of 0.70 eV, against a bar of 0.35 and 1.42 for predicting no change", "least_change_taken_as_resolved": "0.95 eV"}}}, "warnings": ["Only those faces of In₂O₃ that have small cells were tried, so it may have one of lower energy.", "Only those faces of Sc₂O₃ that have small cells were tried, so it may have one of lower energy.", "Nothing tests how far the two crystals would react in time, or whether this interface could be grown. Other faces, endings or oxygen contents can give very different values."], "substrate": {"formula": "In2O3", "space_group": "Ia-3", "lattice_lengths_A": [10.15, 10.15, 10.15], "face": "(110)", "cells_in_the_ending": 1, "outer_planes_before_relaxing": "InO₃, In₃O₂ at 0.4 Å, O at 0.6 Å, In₃O₃ at 2.0 Å", "on_the_relaxed_bare_face": "each element's outermost atom lies at a depth of 0.0 Å for O and 0.3 Å for In", "hse06_gap_eV": 2.6, "r2scan_rvv10_gap_without_spin_orbit_coupling_eV": 1.61, "spin_orbit_coupling_included": true, "bare_ionisation_energy_eV": 7.15, "bare_electron_affinity_eV": 4.54}, "film": {"formula": "Sc2O3", "space_group": "Ia-3", "lattice_lengths_A": [9.841, 9.841, 9.841], "face": "(110)", "cells_in_the_ending": 1, "outer_planes_before_relaxing": "Sc₃O₃, ScO₃ at 0.4 Å, ScO₃ at 1.8 Å, Sc₃O₂ at 2.1 Å", "on_the_relaxed_bare_face": "each element's outermost atom lies at a depth of 0.0 Å for O and 0.2 Å for Sc", "note": "The lattice lengths are the unstrained crystal's, and the bare levels the strained film's.", "hse06_gap_eV": 5.69, "r2scan_rvv10_gap_without_spin_orbit_coupling_eV": 4.42, "spin_orbit_coupling_included": false, "bare_ionisation_energy_eV": 6.57, "bare_electron_affinity_eV": 0.89}, "fit": "1 cell of Sc₂O₃(110) on 1 of In₂O₃(110), with [1-1-1] along [1-1-1], in 72.9 Å² and 240 atoms; the film is strained by +3.1% and +3.1% in the plane and −2.1% along its normal", "values": {"valence_offset_eV": -0.22, "conduction_offset_eV": 2.87, "work_of_separation_J_per_m2": 3.03, "shortest_distance_across_A": 2.08, "interface_dipole_eV": -0.79, "alignment": "straddling (type I), with the lower conduction edge in In₂O₃ and the higher valence edge in In₂O₃"}, "standard_errors": {"valence_offset_eV": 0.02, "conduction_offset_eV": 0.02, "interface_dipole_eV": 0.06}, "definitions": {"valence_offset_eV": "The film's valence edge less the substrate's.", "conduction_offset_eV": "The film's conduction edge less the substrate's.", "work_of_separation_J_per_m2": "The energy to part the interface into two relaxed slabs, with the film still strained.", "shortest_distance_across_A": "The shortest distance between an atom of the substrate and one of the film.", "interface_dipole_eV": "How far joining raises the film's levels against the substrate's, from where a common vacuum level puts them.", "standard_errors": "Rough allowances for tied endings, a field in a slab, charge in r²SCAN's bands or a semimetal's gap on the k-mesh. They aren't statistical, and leave out the method's own error."}, "search": ["the learned potential PET-MAD, with D3's dispersion, relaxed 128 placings of 4 pairs of endings, and has a work of separation of 3.06 J/m² for this one", "In₂O₃ ends, before relaxing and in one cell of its face, in InO₃, In₃O₂ at 0.4 Å, O at 0.6 Å, In₃O₃ at 2.0 Å", "Sc₂O₃ ends, before relaxing and in one cell of its face, in Sc₃O₃, ScO₃ at 0.4 Å, ScO₃ at 1.8 Å, Sc₃O₂ at 2.1 Å"], "other_endings": ["in the same DFT with In₂O₃ ending in In₃O₃, InO₃ at 0.4 Å, InO₃ at 1.8 Å, In₃O₂ at 2.1 Å and Sc₂O₃ ending in ScO₃, Sc₃O₂ at 0.4 Å, O at 0.6 Å, Sc₃O₃ at 2.0 Å, which ranks 0.00 J/m² behind: valence offset −0.25 eV, conduction offset +2.84 eV, dipole −0.67 eV and work of separation 3.03 J/m², with a bare ionisation energy of 7.11 eV for In₂O₃, a bare ionisation energy of 6.69 eV for Sc₂O₃ and Sc–O nearest across (its joined cell's furthest atom, of O, moved 0.09 Å)", "in the same DFT with Sc₂O₃ ending in ScO₃, Sc₃O₂ at 0.4 Å, O at 0.6 Å, Sc₃O₃ at 2.0 Å, which ranks 0.26 J/m² behind: valence offset −0.12 eV, conduction offset +2.97 eV, dipole −0.57 eV and work of separation 2.77 J/m², with a bare ionisation energy of 6.69 eV for Sc₂O₃ and Sc–O nearest across (its joined cell's furthest atom, of O, moved 0.28 Å)", "another pair of endings ties with the first, in this ranking or in the potential's alone, so its values could have come first"], "bonding": "shortest distance across 2.08 Å (Sc–O, the film's atom first); contacts within 1.17 times their covalent radii and 0.7 Å of both atoms' shortest: Sc–O 8.2 per nm² at 2.08–2.20 Å, O–In 8.2 per nm² at 2.12–2.24 Å", "structure": {"cell_A": [[8.79, 0.0, 0.0], [-2.93, 8.288, 0.0], [0.0, 0.0, 53.76]], "symbols": "In O O O In In O O O In O O In O In In O In O O In O O O In In O O O In O O In O In In O In O O In O O O In In O O O In O O In O In In O In O O In O O O In In O O O In O O In O In In O In O O In O O O In In O O O In O O In O In In O In O O In O O O In In O O O In O O In O In In O In O O O Sc O O Sc Sc O Sc O O Sc O O O Sc Sc O O O Sc O Sc O O Sc Sc O Sc O O Sc O O O Sc Sc O O O Sc O Sc O O Sc Sc O Sc O O Sc O O O Sc Sc O O O Sc O Sc O O Sc Sc O Sc O O Sc O O O Sc Sc O O O Sc O Sc O O Sc Sc O Sc O O Sc O O O Sc Sc O O O Sc O Sc O O Sc Sc O Sc O O Sc O O O Sc Sc O O O Sc", "substrate_atoms": 120, "positions_from_the_learned_potential_A": [[4.8, 3.09, 6.85], [0.32, 7.02, 6.63], [0.9, 1.31, 6.64], [5.42, 1.06, 6.74], [7.55, 1.3, 6.94], [1.69, 5.52, 6.9], [5.0, 7.52, 6.93], [6.85, 3.38, 6.88], [3.66, 4.84, 6.81], [-1.68, 7.5, 7.07], [0.86, 4.15, 8.22], [3.6, 2.32, 8.37], [4.21, 0.16, 8.25], [6.55, 5.87, 8.51], [1.47, 2.08, 8.55], [4.42, 6.23, 8.49], [2.29, 6.6, 8.65], [-1.25, 4.02, 8.8], [-0.66, 1.9, 8.93], [2.13, 0.01, 8.9], [1.68, 5.04, 10.14], [5.02, 7.53, 10.2], [5.0, 0.76, 10.19], [3.89, 4.95, 10.21], [4.2, 2.84, 10.4], [-1.66, 6.98, 10.36], [6.28, 3.26, 10.46], [1.97, 2.92, 10.53], [-0.42, 5.16, 10.51], [7.11, 1.17, 10.62], [-0.69, 8.17, 11.83], [1.97, 6.18, 11.89], [4.2, 6.35, 11.91], [-0.43, 2.22, 12.09], [-1.47, 4.14, 12.15], [4.4, 0.0, 12.15], [6.29, 6.06, 12.21], [1.66, 1.93, 12.39], [3.89, 2.11, 12.41], [6.55, 0.11, 12.47], [-1.27, 7.11, 13.7], [6.29, 3.13, 13.78], [3.89, 5.39, 13.78], [-0.43, 5.05, 13.85], [1.66, 5.46, 13.94], [7.52, 1.31, 13.94], [1.97, 3.35, 14.04], [0.85, 7.53, 14.1], [0.85, 0.76, 14.11], [4.2, 3.25, 14.19], [3.78, 8.29, 15.42], [-2.24, 6.44, 15.48], [7.13, 4.28, 15.5], [3.62, 1.74, 15.68], [4.4, 6.22, 15.74], [1.47, 2.07, 15.74], [-0.69, 2.41, 15.8], [1.66, 8.15, 15.98], [2.24, 5.99, 16.0], [5.01, 4.15, 16.06], [7.52, 0.9, 17.29], [2.08, 3.39, 17.37], [-0.85, 4.9, 17.37], [0.96, 0.79, 17.43], [-1.66, 6.97, 17.53], [4.2, 2.83, 17.53], [0.43, 7.38, 17.63], [4.9, 7.04, 17.69], [5.43, 1.02, 17.7], [1.27, 5.32, 17.77], [5.17, 4.03, 19.0], [7.83, 2.04, 19.07], [1.27, 2.21, 19.09], [2.5, 6.37, 19.26], [4.4, 0.0, 19.33], [-1.47, 4.14, 19.33], [3.36, 1.92, 19.39], [4.59, 6.08, 19.57], [-1.97, 6.25, 19.59], [0.69, 4.26, 19.65], [4.59, 2.97, 20.88], [0.43, 7.27, 20.96], [0.96, 1.24, 20.96], [5.43, 0.9, 21.02], [7.52, 1.31, 21.12], [1.66, 5.46, 21.12], [4.9, 7.49, 21.22], [6.71, 3.39, 21.28], [3.78, 4.9, 21.29], [-1.66, 7.39, 21.36], [0.85, 4.14, 22.6], [3.62, 2.3, 22.66], [4.2, 0.14, 22.66], [6.55, 5.88, 22.86], [1.47, 2.07, 22.9], [4.39, 6.21, 22.9], [2.24, 6.55, 22.99], [-1.26, 4.0, 23.14], [8.11, 1.85, 23.17], [2.08, 0.01, 23.24], [1.66, 5.04, 24.46], [5.01, 7.53, 24.54], [5.0, 0.75, 24.54], [3.89, 4.94, 24.61], [4.2, 2.83, 24.69], [-1.66, 6.97, 24.69], [6.29, 3.24, 24.8], [1.98, 2.9, 24.86], [-0.43, 5.16, 24.87], [7.12, 1.17, 24.93], [-0.69, 8.16, 26.18], [1.96, 6.16, 26.27], [4.2, 6.37, 26.24], [-0.43, 2.21, 26.43], [7.32, 4.14, 26.47], [1.46, 8.28, 26.47], [6.31, 6.09, 26.58], [1.66, 1.91, 26.7], [3.88, 2.11, 26.75], [6.55, 0.13, 26.81], [0.61, 4.23, 47.13], [4.67, 5.93, 46.86], [-2.1, 6.19, 47.05], [3.16, 1.62, 46.88], [4.38, 0.01, 46.7], [-1.39, 4.18, 46.7], [2.6, 6.51, 46.86], [1.22, 2.35, 46.56], [7.88, 2.16, 46.54], [5.13, 4.05, 46.58], [1.33, 5.36, 45.58], [5.43, 1.02, 45.39], [4.93, 7.09, 45.28], [0.46, 7.37, 45.28], [-1.68, 6.99, 45.2], [4.15, 2.78, 45.31], [0.94, 0.79, 45.06], [-0.8, 4.97, 44.97], [2.09, 3.41, 45.05], [7.58, 0.94, 44.98], [4.98, 4.15, 43.81], [1.73, 8.15, 43.67], [2.28, 6.02, 43.75], [-0.69, 2.42, 43.54], [4.39, 6.21, 43.45], [1.48, 2.06, 43.47], [3.63, 1.73, 43.43], [7.07, 4.29, 43.24], [6.51, 6.41, 43.22], [6.69, 0.02, 43.18], [4.17, 3.26, 42.03], [0.84, 0.74, 41.97], [0.83, 7.49, 41.97], [1.97, 3.34, 41.87], [1.66, 5.45, 41.8], [7.54, 1.34, 41.8], [-0.44, 5.04, 41.73], [3.86, 5.35, 41.63], [6.27, 3.11, 41.63], [-1.25, 7.09, 41.56], [6.53, 0.11, 40.41], [1.67, 1.89, 40.33], [3.87, 2.06, 40.34], [6.28, 6.06, 40.17], [7.32, 4.14, 40.1], [1.46, 8.28, 40.1], [-0.44, 2.21, 40.02], [4.18, 6.38, 39.86], [1.98, 6.21, 39.85], [-0.68, 8.16, 39.79], [7.1, 1.18, 38.63], [-0.43, 5.16, 38.56], [1.99, 2.92, 38.56], [6.29, 3.23, 38.46], [4.19, 2.82, 38.4], [-1.69, 6.93, 38.39], [3.88, 4.93, 38.32], [5.02, 0.78, 38.22], [5.01, 7.53, 38.22], [1.68, 5.01, 38.16], [2.06, 0.0, 37.0], [-1.23, 3.99, 36.93], [8.12, 1.86, 36.94], [2.23, 6.54, 36.77], [1.46, 2.06, 36.69], [4.39, 6.21, 36.69], [6.55, 5.87, 36.62], [4.15, 0.13, 36.45], [3.59, 2.26, 36.44], [0.86, 4.12, 36.38], [-1.69, 7.4, 35.22], [3.77, 4.88, 35.16], [6.69, 3.35, 35.16], [4.9, 7.48, 35.06], [7.52, 1.31, 34.99], [1.68, 5.48, 34.99], [5.42, 0.9, 34.92], [0.93, 1.21, 34.82], [0.41, 7.25, 34.82], [4.61, 2.95, 34.75], [0.67, 4.26, 33.59], [4.6, 6.03, 33.52], [-1.99, 6.21, 33.53], [3.35, 1.92, 33.36], [1.46, 8.28, 33.29], [7.32, 4.14, 33.28], [2.49, 6.36, 33.21], [1.25, 2.24, 33.05], [7.84, 2.06, 33.04], [5.18, 4.01, 32.97], [1.23, 5.32, 31.82], [5.44, 1.01, 31.77], [4.92, 7.08, 31.78], [0.42, 7.38, 31.67], [-1.67, 6.97, 31.59], [4.16, 2.78, 31.59], [0.96, 0.78, 31.54], [-0.84, 4.93, 31.43], [2.07, 3.39, 31.44], [7.54, 0.86, 31.36], [4.99, 4.15, 30.23], [1.69, 8.14, 30.13], [2.27, 6.01, 30.16], [-0.7, 2.39, 29.99], [4.39, 6.2, 29.9], [1.45, 2.06, 29.89], [3.62, 1.73, 29.83], [7.08, 4.27, 29.67], [6.5, 6.4, 29.66], [3.78, 8.27, 29.59], [4.18, 3.26, 28.45], [0.82, 0.71, 28.4], [0.79, 7.48, 28.41], [1.95, 3.38, 28.33], [1.65, 5.44, 28.23], [7.53, 1.34, 28.21], [-0.43, 5.05, 28.18], [3.86, 5.33, 28.06], [6.26, 3.08, 28.08], [-1.25, 7.1, 27.99]], "relaxed_positions_A": [[4.8, 3.09, 6.85], [0.32, 7.02, 6.63], [0.9, 1.31, 6.64], [5.42, 1.06, 6.74], [7.55, 1.3, 6.94], [1.69, 5.52, 6.9], [5.0, 7.52, 6.93], [6.85, 3.38, 6.88], [3.66, 4.84, 6.81], [-1.68, 7.5, 7.07], [0.86, 4.15, 8.22], [3.6, 2.32, 8.37], [4.21, 0.16, 8.25], [6.55, 5.87, 8.51], [1.47, 2.08, 8.55], [4.42, 6.23, 8.49], [2.29, 6.6, 8.65], [-1.25, 4.02, 8.8], [-0.66, 1.9, 8.93], [2.13, 0.01, 8.9], [1.68, 5.04, 10.14], [5.02, 7.53, 10.2], [5.0, 0.76, 10.19], [3.89, 4.95, 10.21], [4.2, 2.84, 10.4], [-1.66, 6.98, 10.36], [6.28, 3.26, 10.46], [1.97, 2.92, 10.53], [-0.42, 5.16, 10.51], [7.11, 1.17, 10.62], [-0.69, 8.17, 11.83], [1.97, 6.18, 11.89], [4.2, 6.35, 11.91], [-0.43, 2.22, 12.09], [-1.47, 4.14, 12.15], [4.4, 0.0, 12.15], [6.29, 6.06, 12.21], [1.66, 1.93, 12.39], [3.89, 2.11, 12.41], [6.55, 0.11, 12.47], [-1.27, 7.11, 13.7], [6.29, 3.13, 13.78], [3.89, 5.39, 13.78], [-0.43, 5.05, 13.85], [1.66, 5.46, 13.94], [7.52, 1.31, 13.94], [1.97, 3.35, 14.04], [0.85, 7.53, 14.1], [0.85, 0.76, 14.11], [4.2, 3.25, 14.19], [3.78, 8.29, 15.42], [-2.24, 6.44, 15.48], [7.13, 4.28, 15.5], [3.62, 1.74, 15.68], [4.4, 6.22, 15.74], [1.47, 2.07, 15.74], [-0.69, 2.41, 15.8], [1.66, 8.15, 15.98], [2.24, 5.99, 16.0], [5.01, 4.15, 16.06], [7.52, 0.9, 17.29], [2.08, 3.39, 17.37], [-0.85, 4.9, 17.37], [0.96, 0.79, 17.43], [-1.66, 6.97, 17.53], [4.2, 2.83, 17.53], [0.43, 7.38, 17.63], [4.9, 7.04, 17.69], [5.43, 1.02, 17.7], [1.27, 5.32, 17.77], [5.17, 4.03, 19.0], [7.83, 2.04, 19.07], [1.27, 2.21, 19.09], [2.5, 6.37, 19.26], [4.4, 0.0, 19.33], [-1.47, 4.14, 19.33], [3.36, 1.92, 19.39], [4.59, 6.08, 19.57], [-1.97, 6.25, 19.59], [0.69, 4.26, 19.65], [4.59, 2.97, 20.88], [0.43, 7.27, 20.96], [0.96, 1.24, 20.96], [5.43, 0.9, 21.02], [7.52, 1.31, 21.12], [1.66, 5.46, 21.12], [4.9, 7.49, 21.22], [6.71, 3.39, 21.28], [3.78, 4.9, 21.29], [-1.66, 7.39, 21.36], [0.86, 4.14, 22.59], [3.62, 2.29, 22.65], [4.19, 0.14, 22.67], [6.55, 5.88, 22.85], [1.46, 2.07, 22.91], [4.39, 6.21, 22.91], [2.24, 6.55, 22.97], [-1.26, 4.0, 23.15], [8.1, 1.85, 23.17], [2.07, 0.0, 23.23], [1.66, 5.04, 24.47], [5.01, 7.53, 24.54], [5.0, 0.76, 24.53], [3.88, 4.94, 24.6], [4.19, 2.83, 24.7], [-1.66, 6.97, 24.7], [6.28, 3.24, 24.79], [1.98, 2.9, 24.85], [-0.43, 5.16, 24.86], [7.12, 1.17, 24.94], [-0.69, 8.16, 26.17], [1.96, 6.16, 26.26], [4.2, 6.36, 26.24], [-0.43, 2.21, 26.43], [7.32, 4.14, 26.48], [1.46, 8.28, 26.48], [6.31, 6.08, 26.57], [1.66, 1.91, 26.7], [3.89, 2.11, 26.75], [6.55, 0.13, 26.8], [0.61, 4.22, 47.14], [4.67, 5.93, 46.87], [-2.1, 6.18, 47.06], [3.16, 1.61, 46.89], [4.38, 0.01, 46.71], [-1.39, 4.18, 46.71], [2.6, 6.51, 46.87], [1.22, 2.35, 46.57], [7.88, 2.16, 46.55], [5.13, 4.05, 46.59], [1.33, 5.36, 45.59], [5.43, 1.02, 45.4], [4.93, 7.08, 45.29], [0.45, 7.36, 45.29], [-1.68, 6.99, 45.21], [4.15, 2.78, 45.32], [0.94, 0.79, 45.07], [-0.8, 4.97, 44.98], [2.09, 3.41, 45.06], [7.58, 0.94, 44.98], [4.97, 4.15, 43.82], [1.73, 8.14, 43.68], [2.28, 6.02, 43.76], [-0.69, 2.42, 43.55], [4.39, 6.21, 43.46], [1.48, 2.05, 43.48], [3.63, 1.73, 43.44], [7.07, 4.28, 43.25], [6.5, 6.4, 43.23], [6.69, 0.01, 43.19], [4.17, 3.25, 42.04], [0.84, 0.73, 41.98], [0.83, 7.49, 41.98], [1.97, 3.34, 41.88], [1.66, 5.45, 41.81], [7.54, 1.34, 41.81], [-0.44, 5.04, 41.74], [3.86, 5.35, 41.64], [6.27, 3.11, 41.64], [-1.25, 7.09, 41.57], [6.53, 0.11, 40.42], [1.67, 1.88, 40.34], [3.87, 2.06, 40.35], [6.28, 6.06, 40.18], [7.32, 4.13, 40.11], [1.46, 8.28, 40.11], [-0.44, 2.21, 40.03], [4.18, 6.38, 39.87], [1.98, 6.2, 39.86], [-0.69, 8.15, 39.8], [7.1, 1.18, 38.64], [-0.43, 5.15, 38.57], [1.99, 2.91, 38.57], [6.29, 3.22, 38.47], [4.19, 2.82, 38.4], [-1.69, 6.93, 38.4], [3.88, 4.93, 38.33], [5.02, 0.77, 38.23], [5.01, 7.53, 38.23], [1.68, 5.01, 38.17], [2.06, -0.0, 37.01], [-1.23, 3.99, 36.94], [8.12, 1.86, 36.95], [2.23, 6.54, 36.78], [1.46, 2.06, 36.7], [4.39, 6.2, 36.7], [6.55, 5.87, 36.63], [4.15, 0.13, 36.46], [3.59, 2.26, 36.45], [0.86, 4.12, 36.39], [-1.69, 7.4, 35.23], [3.77, 4.88, 35.17], [6.69, 3.35, 35.17], [4.9, 7.48, 35.07], [7.52, 1.31, 35.0], [1.68, 5.48, 35.0], [5.42, 0.89, 34.93], [0.93, 1.21, 34.83], [0.41, 7.25, 34.83], [4.61, 2.94, 34.76], [0.67, 4.25, 33.6], [4.6, 6.03, 33.53], [-1.99, 6.2, 33.54], [3.35, 1.91, 33.37], [1.46, 8.28, 33.3], [7.32, 4.13, 33.29], [2.49, 6.35, 33.22], [1.25, 2.24, 33.06], [7.84, 2.06, 33.05], [5.17, 4.01, 32.98], [1.24, 5.32, 31.84], [5.44, 1.01, 31.77], [4.92, 7.07, 31.77], [0.42, 7.37, 31.67], [-1.67, 6.96, 31.61], [4.16, 2.78, 31.61], [0.96, 0.78, 31.54], [-0.84, 4.92, 31.43], [2.07, 3.39, 31.44], [7.54, 0.86, 31.38], [4.99, 4.15, 30.23], [1.69, 8.14, 30.14], [2.27, 6.01, 30.16], [-0.7, 2.39, 29.99], [4.39, 6.21, 29.91], [1.46, 2.06, 29.91], [3.62, 1.73, 29.83], [7.08, 4.27, 29.68], [6.5, 6.4, 29.66], [3.79, 8.26, 29.59], [4.18, 3.26, 28.46], [0.82, 0.71, 28.4], [0.79, 7.48, 28.41], [1.96, 3.38, 28.33], [1.65, 5.43, 28.24], [7.53, 1.33, 28.23], [-0.43, 5.05, 28.18], [3.86, 5.33, 28.06], [6.26, 3.08, 28.07], [-1.25, 7.09, 28.0]], "largest_force_eV_per_A": 0.053}, "run_times": ["structure search with the learned potential PET-MAD and D3 (240 atoms): 1,858 s on 16 vCPUs (AMD EPYC).", "r²SCAN+rVV10 potentials and edges of a bulk crystal in our DFT code, 2 runs (40 atoms): 10 to 42 s each on 16 vCPUs (Intel Xeon).", "HSE06 band edges of a bulk crystal in our DFT code, 2 runs (40 atoms): 15 to 41 s each on 60 vCPUs (AMD EPYC).", "r²SCAN+rVV10 relaxation of a slab in our DFT code, 7 runs (120 to 240 atoms): 49 to 638 s each on 16 vCPUs (AMD EPYC, Intel Xeon).", "r²SCAN+rVV10 single point of a slab in our DFT code, 3 runs (240 atoms): 178 to 462 s each on 60 vCPUs (Intel Xeon).", "r²SCAN+rVV10 single point of a slab in our DFT code, 4 runs (120 atoms): 86 to 301 s each on 16 vCPUs (AMD EPYC, Intel Xeon)."]}